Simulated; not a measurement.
{"formula": "Ca3Al2TiO8", "space_group": "P2_1", "property": "orbital make-up of the electronic states", "method": {"name": "r²SCAN, with Löwdin's projections of the states", "program": "our DFT code", "known_error": "In our tests on 61 crystals, our DFT code and VASP agreed within 0.05 eV on a centre and 1 point on a share nine times in ten, but another choice of orbitals often changes a share by 10 to 60% of itself, and typically moves a centre by 0.1 eV, or by 0.3 for an early metal's d and 0.7 for a metal's p."}, "notes": ["Our DFT code projects the states on free atoms' orbitals, made orthogonal by Löwdin's method, and our own script averages over energy, so counts and shares are approximate.", "A shell's centre is the mean energy of the middle 80% of its filled states, over all its element's atoms, and its marks are the means around their 10% and 90% points. Its count includes its share of the bonds, so a formally empty shell has one too.", "What a shell has below the lowest energy that is counted, as in the 2s bands of N, O and F, is left out, so its count can be short.", "Energies are from the valence-band top, and states are counted down to −12 eV. A shell may have gaps between its marks, so its centre is a mean and needn't be a level. Weight in a distant band can pull a mark far out, and the centre too.", "The shares of the highest filled and the lowest empty state are means over any states that are degenerate with them. Those within 0.3 eV can differ, since a flatter band nearby can outweigh that state.", "The rest of the states lies in shells that aren't named, such as most elements' outer s, or in no orbital, as between the atoms. Most metals' empty p shells aren't projected on, so their neighbours' counts and shares take in part of that weight.", "The empty d shell of Ca is projected on for the shares, and not for the counts.", "The d shell of Ca is wide enough to take in part of the neighbours' states, so its weight in the filled states can be too high.", "The remaining notes are on the crystal's structure and ground state.", "In a wide-gap oxide of Ti, V, Nb, Ta, Mo or W, the gap in r²SCAN is typically 0 to 15% below the measured edge of absorption, by our tests."], "structure": {"cell": {"a": 5.45, "b": 5.316, "c": 10.895, "beta": 90.22}, "sites": [["Ca", "2a", 0.2199, 0, 0.1863], ["Ca", "2a", 0.2231, 0.9976, 0.8121], ["Ca", "2a", 0.2353, 0.9877, 0.5005], ["Al", "2a", 0.2563, 0.4907, 0.6747], ["Al", "2a", 0.3246, 0.5387, 0.9977], ["Ti", "2a", 0.2635, 0.4908, 0.3354], ["O", "2a", 0.0044, 0.7366, 0.6545], ["O", "2a", 0.0055, 0.2424, 0.6549], ["O", "2a", 0.1797, 0.4706, 0.136], ["O", "2a", 0.1909, 0.4778, 0.8548], ["O", "2a", 0.3163, 0.4895, 0.5028], ["O", "2a", 0.3925, 0.8693, 0.0002], ["O", "2a", 0.495, 0.7407, 0.6966], ["O", "2a", 0.4967, 0.7466, 0.3029]], "relaxed_in": "r²SCAN", "starting_structure": "a guess, made by putting other elements into another crystal's structure, and relaxing or resizing it with learned potentials"}, "values": {"filled_shells": {"Al 3p": {"electrons_per_atom": 0.7, "centre_eV": -3.72, "lower_mark_eV": -4.7, "upper_mark_eV": -1.9}, "Ti 3d": {"electrons_per_atom": 2.0, "centre_eV": -3.26, "lower_mark_eV": -4.6, "upper_mark_eV": -1.7}, "O 2p": {"electrons_per_atom": 5.2, "centre_eV": -2.33, "lower_mark_eV": -4.5, "upper_mark_eV": -0.7}}, "shares_within_0.3_eV_of_the_valence_band_top_percent": {"O 2p": 95, "Ca 3d": 4, "the rest": 1}, "shares_within_0.3_eV_of_the_conduction_band_bottom_percent": {"Ti 3d": 79, "O 2p": 13, "Ca 3d": 4, "Al 3p": 1, "the rest": 3}, "shares_of_the_highest_filled_state_percent": {"O 2p": 96, "Ca 3d": 4, "the rest": 1}, "shares_of_the_lowest_empty_state_percent": {"Ti 3d": 78, "O 2p": 12, "Ca 3d": 6, "the rest": 4}}, "ground_state": {"method": "r²SCAN", "program": "our DFT code", "energy_above_hull_meV_per_atom": 0, "magnetic_order": "none"}, "run_times": {"this_property": ["Our DFT code, r²SCAN single point with density of states, 2 runs (28 atoms, 75 k-points, 550-point k-mesh for the density of states): 82 s to 1.7 min each on 16 vCPUs (AMD EPYC).", "Of these, the runs added for the analysis of the shells (methods run: r²SCAN) used 27 vCPU-minutes.", "Of these, the runs added for the analysis of the band edges (methods run: r²SCAN) used 22 vCPU-minutes.", "A calculation may also rest on runs that weren't added for it."]}}